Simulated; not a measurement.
{"material": "F-43m InAs(100) on I4/mmm Sr₄As₂O(110)", "family": "junctions of semiconductors and insulators", "design": {"substrate": "Sr4As2O", "film": "InAs", "fit": 1}, "method": "One abrupt interface between two stoichiometric slabs in vacuum, at 0 K, with the film strained to the substrate. Indices are on the axes of each space group's standard setting. Each crystal was relaxed beforehand in r²SCAN+rVV10 in VASP. The learned potential PET-MAD ranked its faces and endings, and with D3 chose the arrangement, and but for magnetic metals and some other magnets set the film's thinning and inner displacements and each slab's far face, which DFT holds as they are. r²SCAN+rVV10 in our DFT code (PAW, 480 eV, dipole correction) relaxed up to 6 Å on each side of the interface, and the same atoms of each slab alone, for up to three pairs of endings. The values are those of the pair with the highest work of separation less the cost of its two cuts, which is the potential's less what the bare slabs gain in DFT. Band edges are those of the unstrained bulk crystals in HSE06, plus any spin–orbit shift from r²SCAN in VASP, lined up by the atoms' potentials in each slab's middle, and followed to the interface along any field there.", "check_against_measurements": {"summary": "The valence offsets were compared with published measurements on 103 pairs, whatever face was measured, and the conduction offsets on 40, many of them derived from measured gaps. They were 0.91 and 0.93 eV off (root mean square). Half of the valence offsets were within 0.38 eV, but 19 missed by over 1 eV, and the worst by 3.9 eV. Sorted afterwards, those with a face that is said to be made neutral by a partly filled plane, or with a warning of a field, did no better than predicting no change, and those with a gap of over 6 eV were about 1.2 eV off. The work and the dipole are unchecked. About a fifth of the library was added after this comparison: most of its magnets, ordered alloys and semimetals, every crystal of over 24 atoms, and those with Pr, Nd or a noble gas.", "properties": {"valence offset": {"bar": "missed, with a mean error in a change of 0.92 eV, against a bar of 0.35 and 1.76 for predicting no change", "least_change_taken_as_resolved": "0.95 eV"}, "conduction offset": {"bar": "missed, with a mean error in a change of 0.70 eV, against a bar of 0.35 and 1.42 for predicting no change", "least_change_taken_as_resolved": "0.95 eV"}}}, "known_limit": "Our DFT code often warns that a k-mesh, which is shifted off Γ, lacks the crystal's symmetry. For 107 bulk crystals with that warning, the HSE06 gaps were within 0.1 eV of VASP's. Its effect on the slabs is untested.", "warnings": ["Nothing tests how far the two crystals would react in time, or whether this interface could be grown. Other faces, endings or oxygen contents can give very different values."], "caution": "Some of these results are doubtful; see the notes after them.", "substrate": {"formula": "Sr4As2O", "space_group": "I4/mmm", "lattice_lengths_A": [4.839, 4.839, 16.302], "face": "(110)", "cells_in_the_ending": 1, "outer_planes_before_relaxing": "Sr, Sr₂As₂O at 1.7 Å (the cut goes through a plane of Sr₂, and leaves it partly filled, with Sr)", "on_the_relaxed_bare_face": "each element's outermost atom lies at a depth of 0.0 Å for Sr, 1.3 Å for O and 1.6 Å for As", "hse06_gap_eV": 1.75, "r2scan_rvv10_gap_without_spin_orbit_coupling_eV": 1.52, "spin_orbit_coupling_included": true, "bare_ionisation_energy_eV": 2.47, "bare_electron_affinity_eV": 0.72}, "film": {"formula": "InAs", "space_group": "F-43m", "lattice_lengths_A": [6.088, 6.088, 6.088], "face": "(100)", "cells_in_the_ending": 2, "outer_planes_before_relaxing": "In, As₂ at 1.5 Å", "on_the_relaxed_bare_face": "each element's outermost atom lies at a depth of 0.0 Å for In and 0.2 Å for As", "note": "The lattice lengths are the unstrained crystal's, and the bare levels the strained film's.", "hse06_gap_eV": 0.29, "r2scan_rvv10_gap_without_spin_orbit_coupling_eV": 0.12, "spin_orbit_coupling_included": true, "bare_ionisation_energy_eV": 4.77, "bare_electron_affinity_eV": 4.48}, "fit": "6 cells of InAs(100) on 2 of Sr₄As₂O(110), with [011] along [1-1-1], in 111.6 Å² and 194 atoms; the film is strained by +4.5% and −4.0% in the plane and −0.1% along its normal", "values": {"valence_offset_eV": 0.31, "conduction_offset_eV": -1.14, "work_of_separation_J_per_m2": 1.01, "shortest_distance_across_A": 2.24, "interface_dipole_eV": 2.62, "alignment": "straddling (type I), with the lower conduction edge in InAs and the higher valence edge in InAs"}, "standard_errors": {}, "definitions": {"valence_offset_eV": "The film's valence edge less the substrate's.", "conduction_offset_eV": "The film's conduction edge less the substrate's.", "work_of_separation_J_per_m2": "The energy to part the interface into two relaxed slabs, with the film still strained.", "shortest_distance_across_A": "The shortest distance between an atom of the substrate and one of the film.", "interface_dipole_eV": "How far joining raises the film's levels against the substrate's, from where a common vacuum level puts them."}, "search": ["the learned potential PET-MAD, with D3's dispersion, relaxed 32 placings of 2 pairs of endings, and has a work of separation of 1.03 J/m² for this one", "Sr₄As₂O ends, before relaxing and in one cell of its face, in Sr, Sr₂As₂O at 1.7 Å (the cut goes through a plane of Sr₂, and leaves it partly filled, with Sr)", "InAs(100) is made neutral by a partly filled outer plane, and ends, before relaxing and in 2 cells of its face, in In, As₂ at 1.5 Å"], "other_endings": ["in the same DFT with InAs ending in As, In₂ at 1.5 Å, which ranks 0.51 J/m² behind: valence offset −0.31 eV, conduction offset −1.76 eV, dipole +2.67 eV and work of separation 0.85 J/m², with a bare ionisation energy of 5.44 eV for InAs and As–As nearest across (its joined cell's furthest atom, of As, moved 1.10 Å; less sure, for charge in r²SCAN's own bands and a rearranged bare slab)"], "bonding": "shortest distance across 2.24 Å (In–O, the film's atom first); contacts within 1.17 times their covalent radii and 0.7 Å of both atoms' shortest: In–O 0.9 per nm² at 2.24 Å, In–As 2.7 per nm² at 2.59–2.80 Å, As–Sr 8.1 per nm² at 2.88–3.55 Å, In–Sr 0.9 per nm² at 3.54 Å", "structure": {"cell_A": [[3.422, 8.151, 0.0], [-10.265, 8.151, 0.0], [0.0, 0.0, 60.48]], "symbols": "Sr Sr Sr As As O Sr Sr Sr Sr As As O Sr Sr Sr Sr As As O Sr Sr Sr Sr As As O Sr Sr Sr Sr As As O Sr Sr Sr Sr As As O Sr Sr Sr Sr As As O Sr Sr Sr Sr As As O Sr Sr Sr Sr As As O Sr Sr Sr Sr As As O Sr Sr Sr Sr As As O Sr Sr Sr Sr As As O Sr Sr Sr Sr As As O Sr Sr Sr Sr As As O Sr In As As In In As As In In As As In In As As In In As As In In As As In In As As In In As As In In As As In In As As In In As As In In As As In In As As In In As As In In As As In In As As In In As As In In As As In In As As In In As As In In As As In In As As In In As As In In As As In", "substrate_atoms": 98, "positions_from_the_learned_potential_A": [[-5.52, 8.14, 6.86], [0.09, 2.76, 8.5], [-6.74, 13.55, 8.5], [0.15, 5.84, 8.47], [-6.69, 10.46, 8.47], [3.25, 8.13, 8.22], [-8.42, 8.15, 9.72], [-5.0, 8.15, 10.15], [-6.87, 10.95, 11.73], [-0.02, 5.35, 11.73], [-6.79, 14.08, 11.73], [0.06, 2.22, 11.73], [-6.86, 8.15, 11.68], [-5.13, 8.15, 13.39], [-8.55, 8.15, 13.39], [-0.0, 2.82, 15.1], [-6.84, 13.48, 15.1], [-0.0, 5.94, 15.1], [-6.84, 10.37, 15.1], [0.0, 0.0, 15.1], [-8.55, 8.15, 16.81], [-5.13, 8.15, 16.81], [-6.84, 10.98, 18.52], [0.0, 5.33, 18.52], [-6.84, 14.09, 18.52], [0.0, 2.21, 18.52], [-6.84, 8.15, 18.52], [-5.13, 8.15, 20.23], [-8.55, 8.15, 20.23], [-0.0, 2.82, 21.94], [-6.84, 13.48, 21.94], [0.0, 5.94, 21.94], [-6.84, 10.37, 21.94], [0.0, 0.0, 21.94], [-8.55, 8.15, 23.65], [-5.13, 8.15, 23.65], [-6.88, 11.05, 25.22], [-0.08, 5.3, 25.28], [-6.78, 14.11, 25.28], [-0.04, 2.18, 25.31], [-6.8, 8.0, 25.37], [-5.0, 8.26, 27.1], [-8.38, 8.1, 27.25], [0.27, 2.55, 28.64], [-6.82, 13.54, 28.75], [0.04, 5.69, 28.64], [-6.78, 10.6, 28.2], [3.35, 8.04, 28.71], [-5.2, 9.6, 30.53], [1.32, 8.14, 6.86], [-3.33, 10.91, 8.5], [-3.32, 5.4, 8.5], [-6.7, 5.84, 8.47], [0.15, 10.46, 8.47], [-3.6, 8.13, 8.22], [-1.57, 8.15, 9.72], [1.84, 8.15, 10.15], [-3.45, 2.8, 11.73], [-3.45, 13.5, 11.73], [-3.36, 5.92, 11.73], [-3.37, 10.38, 11.73], [-0.02, 8.15, 11.68], [1.71, 8.15, 13.39], [-1.71, 8.15, 13.39], [-3.42, 10.98, 15.1], [-3.42, 5.33, 15.1], [-6.84, 5.94, 15.1], [0.0, 10.37, 15.1], [-3.42, 8.15, 15.1], [-1.71, 8.15, 16.81], [1.71, 8.15, 16.81], [-3.42, 2.82, 18.52], [-3.42, 13.48, 18.52], [-3.42, 5.94, 18.52], [-3.42, 10.37, 18.52], [0.0, 8.15, 18.52], [1.71, 8.15, 20.23], [-1.71, 8.15, 20.23], [-3.42, 10.98, 21.94], [-3.42, 5.33, 21.94], [-6.84, 5.94, 21.94], [0.0, 10.37, 21.94], [-3.42, 8.15, 21.94], [-1.71, 8.15, 23.65], [1.71, 8.15, 23.65], [-3.47, 2.87, 25.35], [-6.81, 5.45, 25.15], [-3.44, 5.94, 25.31], [-3.35, 10.42, 25.15], [-0.05, 7.89, 25.4], [1.81, 8.08, 26.91], [-1.69, 7.97, 27.26], [-3.26, 11.27, 28.07], [-3.52, 5.1, 29.65], [-6.5, 6.08, 28.7], [-0.03, 10.26, 28.55], [-3.36, 9.04, 28.89], [1.59, 8.27, 30.3], [-6.31, 10.89, 53.62], [-1.69, 4.61, 53.45], [-8.66, 11.73, 53.45], [-7.45, 13.6, 51.87], [-9.16, 9.53, 51.92], [-0.89, 2.04, 50.31], [0.8, 6.14, 50.31], [-4.03, 5.45, 48.85], [-0.04, 4.09, 48.85], [-2.04, 4.77, 47.29], [-8.31, 11.56, 47.29], [-2.89, 2.73, 45.81], [-9.16, 9.52, 45.81], [-0.9, 2.05, 44.25], [0.81, 6.13, 44.25], [-6.31, 10.88, 42.77], [-0.04, 4.09, 42.77], [-2.04, 4.77, 41.21], [-8.31, 11.56, 41.21], [-2.89, 2.73, 39.73], [-1.18, 6.81, 39.73], [-0.9, 2.05, 38.17], [0.81, 6.13, 38.17], [-6.31, 10.88, 36.69], [-0.04, 4.09, 36.69], [-2.06, 4.78, 35.12], [-8.3, 11.53, 35.15], [-7.26, 13.5, 33.76], [-9.29, 9.58, 33.68], [-0.74, 2.48, 31.87], [1.05, 6.65, 32.67], [0.04, 4.89, 31.18], [1.67, 8.17, 53.62], [-3.97, 10.05, 53.45], [-0.67, 9.01, 53.45], [-2.89, 2.73, 51.87], [-1.18, 6.81, 51.92], [-3.17, 7.47, 50.31], [-1.48, 11.58, 50.31], [-6.31, 10.88, 48.85], [-2.32, 9.52, 48.85], [-4.32, 10.2, 47.29], [-0.33, 8.85, 47.29], [-5.17, 8.17, 45.81], [-1.18, 6.81, 45.81], [-3.18, 7.49, 44.25], [-1.47, 11.56, 44.25], [1.67, 8.17, 42.77], [-2.32, 9.52, 42.77], [-4.32, 10.2, 41.21], [-0.33, 8.85, 41.21], [-5.17, 8.17, 39.73], [-3.46, 12.24, 39.73], [-3.18, 7.49, 38.17], [-1.47, 11.56, 38.17], [1.67, 8.17, 36.69], [-2.32, 9.52, 36.69], [-4.35, 10.1, 35.1], [-0.29, 9.04, 35.13], [-2.96, 2.88, 33.45], [-1.29, 6.96, 33.86], [-3.05, 7.32, 31.9], [-1.6, 11.64, 31.83], [-1.83, 9.3, 30.53], [-4.03, 5.45, 53.62], [-6.25, 15.48, 53.45], [-6.38, 6.29, 53.45], [-5.17, 8.17, 51.87], [-3.46, 12.25, 51.92], [-5.45, 12.91, 50.31], [-7.18, 8.86, 50.31], [1.67, 8.17, 48.85], [-8.02, 6.81, 48.85], [-6.6, 15.64, 47.29], [-6.03, 6.13, 47.29], [-7.45, 13.6, 45.81], [-3.46, 12.24, 45.81], [-5.46, 12.92, 44.25], [-7.17, 8.85, 44.25], [-4.03, 5.45, 42.77], [-8.02, 6.81, 42.77], [-6.6, 15.64, 41.21], [-6.03, 6.13, 41.21], [-7.45, 13.6, 39.73], [-9.16, 9.52, 39.73], [-5.46, 12.92, 38.17], [-7.17, 8.85, 38.17], [-4.03, 5.45, 36.69], [-8.02, 6.81, 36.69], [-6.59, 15.65, 35.15], [-6.06, 5.98, 35.1], [-5.17, 8.01, 33.67], [-3.52, 12.1, 33.57], [-5.61, 12.58, 31.88], [-7.33, 8.7, 32.22], [-7.59, 6.43, 31.05]], "relaxed_positions_A": [[-5.52, 8.14, 6.86], [0.09, 2.76, 8.5], [-6.74, 13.55, 8.5], [0.15, 5.84, 8.47], [-6.69, 10.46, 8.47], [3.25, 8.13, 8.22], [-8.42, 8.15, 9.72], [-5.0, 8.15, 10.15], [-6.87, 10.95, 11.73], [-0.02, 5.35, 11.73], [-6.79, 14.08, 11.73], [0.06, 2.22, 11.73], [-6.86, 8.15, 11.68], [-5.13, 8.15, 13.39], [-8.55, 8.15, 13.39], [0.0, 2.82, 15.1], [-6.84, 13.48, 15.1], [0.0, 5.94, 15.1], [-6.84, 10.37, 15.1], [0.0, 0.0, 15.1], [-8.55, 8.15, 16.81], [-5.13, 8.15, 16.81], [-6.84, 10.98, 18.52], [0.0, 5.33, 18.52], [-6.84, 14.09, 18.52], [0.0, 2.21, 18.52], [-6.84, 8.15, 18.52], [-5.13, 8.15, 20.23], [-8.55, 8.15, 20.23], [0.0, 2.82, 21.94], [-6.84, 13.48, 21.94], [0.0, 5.94, 21.94], [-6.84, 10.37, 21.94], [0.0, 0.0, 21.94], [-8.55, 8.15, 23.65], [-5.13, 8.15, 23.65], [-6.88, 11.04, 25.21], [-0.08, 5.31, 25.26], [-6.78, 14.1, 25.31], [-0.04, 2.18, 25.33], [-6.8, 8.0, 25.38], [-5.02, 8.26, 27.1], [-8.38, 8.09, 27.25], [0.27, 2.55, 28.62], [-6.8, 13.54, 28.72], [0.03, 5.69, 28.67], [-6.79, 10.6, 28.21], [3.35, 8.02, 28.73], [-5.19, 9.64, 30.54], [1.32, 8.14, 6.86], [-3.33, 10.91, 8.5], [-3.32, 5.4, 8.5], [-6.7, 5.84, 8.47], [0.15, 10.46, 8.47], [-3.6, 8.13, 8.22], [-1.57, 8.15, 9.72], [1.84, 8.15, 10.15], [-3.45, 2.8, 11.73], [-3.45, 13.5, 11.73], [-3.36, 5.92, 11.73], [-3.37, 10.38, 11.73], [-0.02, 8.15, 11.68], [1.71, 8.15, 13.39], [-1.71, 8.15, 13.39], [-3.42, 10.98, 15.1], [-3.42, 5.33, 15.1], [-6.84, 5.94, 15.1], [0.0, 10.37, 15.1], [-3.42, 8.15, 15.1], [-1.71, 8.15, 16.81], [1.71, 8.15, 16.81], [-3.42, 2.82, 18.52], [-3.42, 13.48, 18.52], [-3.42, 5.94, 18.52], [-3.42, 10.37, 18.52], [0.0, 8.15, 18.52], [1.71, 8.15, 20.23], [-1.71, 8.15, 20.23], [-3.42, 10.98, 21.94], [-3.42, 5.33, 21.94], [-6.84, 5.94, 21.94], [0.0, 10.37, 21.94], [-3.42, 8.15, 21.94], [-1.71, 8.15, 23.65], [1.71, 8.15, 23.65], [-3.45, 2.87, 25.33], [-6.81, 5.44, 25.13], [-3.44, 5.95, 25.35], [-3.34, 10.41, 25.16], [-0.05, 7.89, 25.41], [1.81, 8.08, 26.91], [-1.69, 7.98, 27.25], [-3.28, 11.27, 28.05], [-3.53, 5.11, 29.61], [-6.51, 6.08, 28.73], [-0.03, 10.25, 28.58], [-3.37, 9.05, 28.9], [1.6, 8.25, 30.31], [-6.32, 10.89, 53.65], [-1.69, 4.62, 53.48], [-8.66, 11.73, 53.48], [-7.46, 13.6, 51.9], [-9.16, 9.53, 51.96], [-0.89, 2.04, 50.34], [0.8, 6.15, 50.34], [-4.03, 5.45, 48.88], [-0.04, 4.09, 48.88], [-2.04, 4.77, 47.32], [-8.31, 11.57, 47.32], [-2.89, 2.74, 45.84], [-9.17, 9.53, 45.84], [-0.9, 2.06, 44.28], [0.81, 6.13, 44.28], [-6.32, 10.89, 42.8], [-0.04, 4.09, 42.8], [-2.04, 4.77, 41.24], [-8.31, 11.57, 41.24], [-2.89, 2.74, 39.76], [-1.18, 6.81, 39.76], [-0.9, 2.06, 38.2], [0.81, 6.13, 38.2], [-6.32, 10.89, 36.72], [-0.04, 4.09, 36.72], [-2.07, 4.77, 35.15], [-8.3, 11.54, 35.19], [-7.28, 13.51, 33.78], [-9.28, 9.59, 33.7], [-0.73, 2.48, 31.9], [1.03, 6.66, 32.71], [0.04, 4.91, 31.19], [1.67, 8.17, 53.65], [-3.97, 10.05, 53.48], [-0.67, 9.01, 53.48], [-2.89, 2.73, 51.9], [-1.18, 6.82, 51.96], [-3.17, 7.48, 50.34], [-1.48, 11.58, 50.34], [-6.32, 10.89, 48.88], [-2.32, 9.53, 48.88], [-4.32, 10.21, 47.32], [-0.33, 8.85, 47.32], [-5.18, 8.17, 45.84], [-1.18, 6.81, 45.84], [-3.18, 7.49, 44.28], [-1.47, 11.57, 44.28], [1.67, 8.17, 42.8], [-2.32, 9.53, 42.8], [-4.32, 10.21, 41.24], [-0.33, 8.85, 41.24], [-5.18, 8.17, 39.76], [-3.46, 12.24, 39.76], [-3.18, 7.49, 38.2], [-1.47, 11.57, 38.2], [1.67, 8.17, 36.72], [-2.32, 9.53, 36.72], [-4.35, 10.1, 35.13], [-0.29, 9.04, 35.16], [-2.96, 2.88, 33.45], [-1.29, 6.95, 33.88], [-3.05, 7.31, 31.92], [-1.61, 11.64, 31.86], [-1.83, 9.31, 30.51], [-4.04, 5.45, 53.65], [-6.25, 15.48, 53.48], [-6.38, 6.3, 53.48], [-5.18, 8.17, 51.9], [-3.46, 12.25, 51.96], [-5.45, 12.91, 50.34], [-7.18, 8.86, 50.34], [1.67, 8.17, 48.88], [-8.03, 6.81, 48.88], [-6.6, 15.64, 47.32], [-6.03, 6.13, 47.32], [-7.46, 13.6, 45.84], [-3.46, 12.24, 45.84], [-5.46, 12.92, 44.28], [-7.17, 8.85, 44.28], [-4.03, 5.45, 42.8], [-8.03, 6.81, 42.8], [-6.6, 15.64, 41.24], [-6.03, 6.13, 41.24], [-7.46, 13.6, 39.76], [-9.17, 9.53, 39.76], [-5.46, 12.92, 38.2], [-7.17, 8.85, 38.2], [-4.03, 5.45, 36.72], [-8.03, 6.81, 36.72], [-6.59, 15.66, 35.19], [-6.06, 5.98, 35.14], [-5.16, 7.99, 33.67], [-3.52, 12.1, 33.6], [-5.62, 12.59, 31.93], [-7.32, 8.69, 32.24], [-7.58, 6.42, 31.07]], "largest_force_eV_per_A": 0.063}, "notes_on_the_results": {"warnings": ["Sr₄As₂O's bare levels, and so the dipole, are those of its partly filled plane, and may be far from a real surface's. So may the line-up, where the crystals hardly bond.", "InAs's bare levels, and so the dipole, are those of its partly filled plane, and may be far from a real surface's. So may the line-up, where the crystals hardly bond.", "r²SCAN all but closes InAs's gap, so its edges are less sure.", "The joined cell has rearranged, moving an atom of Sr in Sr₄As₂O by 1.5 Å, and another search could end elsewhere.", "Alone, the slab of InAs has rearranged, moving an atom of In by 1.2 Å. Its bare levels are that slab's, and the work is measured against it."]}, "run_times": ["structure search with the learned potential PET-MAD and D3 (194 atoms): 324 s on 16 vCPUs (AMD EPYC).", "r²SCAN+rVV10 potentials and edges of a bulk crystal in our DFT code, 2 runs (2 to 7 atoms): 4 to 9 s each on 16 vCPUs (AMD EPYC, Intel Xeon).", "HSE06 band edges of a bulk crystal in our DFT code, 2 runs (2 to 7 atoms): 6 to 8 s each on 16 vCPUs (AMD EPYC).", "r²SCAN+rVV10 relaxation of a slab in our DFT code, 5 runs (96 to 194 atoms): 132 to 1,243 s each on 16 vCPUs (Intel Xeon).", "r²SCAN+rVV10 single point of a slab in our DFT code, 2 runs (194 atoms): 378 to 458 s each on 60 vCPUs (Intel Xeon).", "r²SCAN+rVV10 single point of a slab in our DFT code, 3 runs (96 to 98 atoms): 147 to 275 s each on 16 vCPUs (Intel Xeon)."]}